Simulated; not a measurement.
{"series": "Pairs of La on a site of Hf with a defect on a site of Si in zircon-type HfSiO4, at the charge 0", "what_changes": "the partner", "about": "These values are gathered from the members' own records, and the series may have further members that aren't given here. A pair of members is compared in the methods that have both. The methods disagree on it if two put it in opposite orders, each by more than any stated margin, and it's otherwise too close to tell if one is within that margin. Signs are counted likewise. A percentage is null where the mean size is within the margin. Agreement between methods doesn't show that they're right.", "quantities": [{"quantity": "the relaxation volume, in Å³", "methods_and_checks": ["Plane-wave PAW DFT, from supercells' stresses, with each method on its own lattice. Against measurements, and as a share of their mean size, HSE06 missed the volumes of 12 dopants in Si, Ge, GaAs and diamond by 20% on average, the pressure shifts of 16 levels in Si, Ge, GaAs and InP by 19%, and the traceless dipoles of 6 defects in Si and diamond by 26%, with every clear sign right. Most of those levels' shifts are largely the band's own. No other host was checked, and so no oxide or nitride."], "members": [{"member": "B on a site of Si", "HSE06": 12.3, "DD-r²SCAN": 12.0, "r²SCAN": 12.0}, {"member": "P on a site of Si", "HSE06": 15.9, "DD-r²SCAN": 15.8, "r²SCAN": 16.0, "HSEsol": 15.2}], "agreement": {"margin": 0.7, "all methods": {"on_each_member's_sign": {"agree": 2, "disagree": 0}, "on_each_pair's_order": {"agree": 1, "disagree": 0}}, "DD-r²SCAN against HSE06": {"on_each_member's_sign": {"agree": 2, "disagree": 0}, "on_each_pair's_order": {"agree": 1, "disagree": 0}, "mean_difference": -0.2, "mean_absolute_difference_as_percent_of_the_mean_size": 1.4, "mean_absolute_difference_in_changes_between_members_as_percent_of_their_mean_size": 5.6}, "r²SCAN against HSE06": {"on_each_member's_sign": {"agree": 2, "disagree": 0}, "on_each_pair's_order": {"agree": 1, "disagree": 0}, "mean_difference": -0.1, "mean_absolute_difference_as_percent_of_the_mean_size": 1.4, "mean_absolute_difference_in_changes_between_members_as_percent_of_their_mean_size": 11.1}}}]}